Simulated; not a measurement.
{"reaction": "TiH(CH3)Cl2 + SiH4 → TiH2(CH3)Cl + SiH3Cl", "what": "Exchange of ligands in the gas: Cl on Ti changes places with H on the Si of SiH4.", "about": "One reaction of two uncharged molecules in the gas. The first is a precursor for atomic layer or chemical vapour deposition, a fragment of one or the product of its earlier exchanges, and the other a co-reactant, etchant, by-product or radical that it may meet. Such reactions run where doses overlap, and are only analogues of those on a surface. The reaction was listed by rule, so the same pair may react faster in another way, and its molecules may never have been made. Each is taken as a monomer, though some, such as BH3 and many of Al's, dimerise. Formulas show which atoms are joined, and no multiple bonds.", "method": {"program": "PySCF 2.15.1, in Gaussian basis sets with density fitting. Elements beyond Kr have scalar-relativistic core potentials, and lighter ones no relativity.", "search": "The learned potential OrbMol-v2 searched each molecule's shapes, conformers and spins. It sought the path from random guesses with the bonds half made, and by drawing the free molecules together, and followed each saddle down on both sides. Isomers of one complex are taken to interconvert freely.", "structures": "The lowest few forms of each molecule and the lowest path's saddles were relaxed in ωB97X-D3(BJ), in def2-TZVP with def2-SVP on C and H. So were that path's intermediates, and the reactants' complex and the deepest one where the potential binds them by over 34 kJ/mol, in one whole spin. That functional also gave the harmonic vibrations (by finite differences), the dipoles, the Mayer bond orders and the Hirshfeld charges, whose free atoms are spherical, spin-restricted Hartree–Fock ones.", "energies": "Single points on those structures in def2-TZVPD, with no counterpoise correction. ωB97M-V is the main method, and each molecule has the spin that is lowest in it. Open shells are unrestricted, and so is a singlet saddle, pair's complex or molecule with a partly filled d shell, where ωB97X-D3(BJ) finds that lower. Those states were tested for stability only in that functional, from which the others start. The d⁰ molecules of Cr, Ru and Os were tested too, unless a doubt says otherwise, but are taken as open shells only where all four functionals prefer that by 8 kJ/mol or more, since exact exchange favours it. Other singlet molecules are restricted and untested. r²SCAN has no exact exchange, and usually puts barriers too low. Spin–orbit coupling is left out, but for the levels of free O, OH and halogen atoms, which are from separate first-order PBE0 runs in our DFT code.", "CCSD(T)": "On restricted Hartree–Fock orbitals with a frozen core, in def2-TZVPP, plus MP2's change on going to def2-QZVPP. It isn't extrapolated to a complete basis. Transition metals' outer s and p shells, and the d shells of Ga to Br and In to I, are correlated in these valence bases with no counterpoise correction, which overbinds their saddles and complexes (by up to 26 kJ/mol, or 39%, in a few tests in MP2).", "thermal_terms": "Ideal gases at 1 bar, of rigid rotors with unscaled harmonic vibrations, each in one conformer. The entropy of modes under about 100 cm⁻¹ is damped by Grimme's formula. All the methods share these terms.", "rates": "Transition-state theory from the free reactants over each saddle, with Eckart's tunnelling. That is in series with their meeting, as hard spheres 5 Å across, and with the products' parting, by detailed balance with such a meeting (or for a single product, with its falling apart at kT/h). They're forward rates, in the limit of high pressure, with any complex in a steady state. An error of 10 kJ/mol changes one eightfold at 300 °C. The shared entropies' error can be tenfold too, and isn't in the spread."}, "known_errors": ["Against measurements on small molecules, ωB97M-V missed three of our five marks. Its reaction enthalpies are off by 7 kJ/mol on average (8%) in 27 cases with no transition metal, which passed, and by 20 (24%) in 14 with one, which missed. Its 16 rates of abstraction are off threefold on average, which passed. Its 12 other rates are off twentyfold, and their changes between like cases by 106%, which missed. The worst are its only two of transition metals: Ti(NMe2)4 with NH3 is ten million times too slow, for no known reason, and Fe(CO)4 with H2, which changes spin, 20,000 times too fast. Its 20 activation energies are off by 7 kJ/mol (42%), which missed. In that order CCSD(T), which lacks that Ti case, is off by 6%, 16%, elevenfold, eightfold and 21%. Four more cases have no calculated rate. Nearly all the rates are of silanes and germanes, and none is of Mo, W, Ru, Rh or Ir, nor of an exchange between centres, a silylation, an addition to an oxo or a transfer of O.", "In 47 random cases with a rate, most of them small, a separate search from other random starts gave one over ten times higher in 1 (2%), by 300,000 times, and over ten times lower in 2.", "DFT refines only the potential's lowest saddle for a stage, unless that fails. "], "molecules": {"TiH(CH3)Cl2": {"spin": "singlet", "reacting_bonds": ["Ti–Cl 2.18 Å, order 1.11"], "dipole_D": 1.76, "symmetry_number": 1}, "SiH4": {"spin": "singlet", "reacting_bonds": ["Si–H 1.48 Å, order 0.96"], "charges_e": ["Si +0.29"], "dipole_D": 0.0, "symmetry_number": 12}, "TiH2(CH3)Cl": {"spin": "singlet", "reacting_bonds": ["Ti–H 1.69 Å, order 0.97"], "dipole_D": 1.73, "symmetry_number": 1}, "SiH3Cl": {"spin": "singlet", "reacting_bonds": ["Si–Cl 2.05 Å, order 1.13"], "charges_e": ["Si +0.34"], "dipole_D": 1.34, "symmetry_number": 3}}, "reaction_enthalpy_at_298_K_kJ_mol": {"ωB97M-V": 113.7, "PW6B95-D3(BJ)": 121.9, "PBE0-D3(BJ)": 121.8, "r²SCAN-D4": 129.0, "CCSD(T)": 128.0, "range": "15.3 kJ/mol, 12% of their mean size", "signs": "agree"}, "of_which_zero_point_kJ_mol": -2.9, "reaction_entropy_at_298_K_J_mol_K": 18.3, "ωB97M-V_reaction_free_energy_at_1_bar_kJ_mol": {"100 °C": 106.9, "200 °C": 104.9, "300 °C": 102.9, "400 °C": 100.8}, "paths": [{"whole_spin": "singlet", "tries": 192, "path": "The lowest found. A lower one may exist.", "stages": [{"saddle_between": "the reactants' complex and the products' complex, by descents in DFT", "imaginary_mode_cm-1": "66i", "enthalpy_over_the_free_reactants_at_298_K_kJ_mol": {"ωB97M-V": 98.7, "PW6B95-D3(BJ)": 96.8, "PBE0-D3(BJ)": 91.9, "r²SCAN-D4": 102.2, "CCSD(T)": 104.0, "range": "12.1 kJ/mol, 12% of their mean size", "signs": "agree"}, "of_which_zero_point_kJ_mol": 5.2, "entropy_at_298_K_J_mol_K": -148.2, "parting": ["Ti–Cl 2.48 Å, order 0.45", "Si–H 2.00 Å, order 0.23"], "forming": ["Ti–H 1.71 Å, order 0.70", "Si–Cl 2.15 Å, order 0.84"], "other_bonds_between_the_two": ["Ti–Si 3.02 Å, order 0.21"], "charge_on_the_first_reactants_atoms_e": -0.03, "structure_Å": "Ti 0.00 0.00 0.00; C 0.86 0.12 -1.84; H 0.27 -0.50 -2.54; H 1.88 -0.28 -1.77; H 0.89 1.16 -2.20; Cl 1.03 1.16 1.57; Cl -2.04 1.34 -0.44; H 0.40 -1.58 0.35; Si -2.87 -0.09 0.95; H -3.49 -1.27 0.32; H -1.99 -0.27 2.13; H -3.98 0.79 1.41; H -1.32 -1.07 0.14"}]}], "rates": {"°C": [100, 200, 300, 400], "log10_rate_constant_cm3_per_molecule_and_s": {"ωB97M-V": [-28.0, -24.9, -22.9, -21.5], "PW6B95-D3(BJ)": [-27.8, -24.7, -22.7, -21.3], "PBE0-D3(BJ)": [-27.1, -24.2, -22.3, -20.9], "r²SCAN-D4": [-28.5, -25.3, -23.2, -21.7], "CCSD(T)": [-28.8, -25.5, -23.4, -21.9], "range": [1.7, 1.3, 1.1, 1.0]}, "ωB97M-V_log10_chance_per_collision": [-18.7, -15.6, -13.6, -12.2], "ωB97M-V_limited_at_300_°C_by": "a saddle", "ωB97M-V_tunnelling_factor_at_the_highest_saddle": [1.0, 1.0, 1.0, 1.0]}, "run_times": ["search over shapes, conformers and spins, with the learned potential OrbMol-v2, 4 runs (5 to 8 atoms): 12 to 28 s each on 4 vCPUs (AMD EPYC, Intel Xeon).", "ωB97X-D3(BJ) relaxations and vibrations, and single points in four functionals, in PySCF (8 atoms): 135 s on 8 vCPUs (AMD EPYC).", "ωB97X-D3(BJ) relaxations and vibrations, and single points in four functionals, in PySCF, 3 runs (5 to 8 atoms): 24 to 219 s each on 4 vCPUs (AMD EPYC, Intel Xeon).", "search for a reaction's path, with the learned potential OrbMol-v2, 2 runs (13 atoms): 281 to 641 s each on 16 vCPUs (AMD EPYC).", "ωB97X-D3(BJ) saddle search and vibrations, and single points in four functionals, in PySCF (13 atoms): 2,992 s on 8 vCPUs (AMD EPYC).", "CCSD(T) in a triple-zeta basis, and MP2 in that and a quadruple-zeta one, in PySCF (13 atoms): 1,789 s on 16 vCPUs (Intel Xeon).", "CCSD(T) in a triple-zeta basis, and MP2 in that and a quadruple-zeta one, in PySCF, 2 runs (8 atoms): 179 to 234 s each on 8 vCPUs (AMD EPYC).", "CCSD(T) in a triple-zeta basis, and MP2 in that and a quadruple-zeta one, in PySCF, 2 runs (5 atoms): 24 to 38 s each on 4 vCPUs (AMD EPYC)."]}